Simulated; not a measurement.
{"series": "Adsorption of butyl compounds, BuX, on amorphous HfO₂ with 6.7 OH per nm²", "what_changes": "the head group X", "about": "These values are gathered from the members' own records, and the series may have further members that aren't given here. A pair of members is compared in the methods that have both. The methods disagree on it if two put it in opposite orders, each by more than any stated margin, and it's otherwise too close to tell if one is within that margin. Signs are counted likewise. A percentage is null where the mean size is within the margin. Agreement between methods doesn't show that they're right.", "quantities": [{"quantity": "adsorption energy, in eV", "methods_and_checks": ["Plane-wave PAW DFT, with one adsorbate in a periodic slab's cell. A learned potential proposed the poses, r²SCAN+rVV10 relaxed the best, and the other functionals took its lowest structure, which they relaxed again on metals and left as it was elsewhere, so another form may be lower in them. Each value is for the lowest structure found in which the adsorbate stays whole, counted from the clean slab and the free adsorbate, and is negative for binding. A member that reacted in every start, or in effect in its lowest structure, is missing. Reactions weren't searched for and no barrier was calculated, so a member with no remark on a lower product may be only metastable too. Members can also differ in their cell, as each one's coverage shows, and unlike surfaces in their slab's thickness and in how fully they're ended."], "members": [{"member": "BuNH2", "note": "0.8 per nm²; N bonded to the surface's Hf at 2.44 Å, reaching below the outermost atoms; its class is unchecked against measurements", "r²SCAN+rVV10": -1.51, "rev-vdW-DF2": -1.31, "RPBE-D3": -1.38, "HSE06-D3": -1.57, "ωB97M-V": -1.58}, {"member": "BuOH", "note": "0.8 per nm²; O bonded to the surface's Hf at 2.26 Å, hydrogen-bonded, reaching below the outermost atoms; its class is unchecked against measurements", "r²SCAN+rVV10": -1.44, "rev-vdW-DF2": -1.21, "RPBE-D3": -1.16, "HSE06-D3": -1.43, "ωB97M-V": -1.46}, {"member": "BuSH", "note": "0.8 per nm²; S bonded to the surface's Hf at 2.99 Å, reaching below the outermost atoms; its class is unchecked against measurements", "r²SCAN+rVV10": -1.09, "rev-vdW-DF2": -0.93, "RPBE-D3": -1.03, "HSE06-D3": -1.24, "ωB97M-V": -1.16}, {"member": "BuPO3H2", "note": "0.4 per nm²; O bonded to the surface's Hf at 2.23 Å, hydrogen-bonded, reaching below the outermost atoms; the search also met a lower product of a reaction, at -2.66 eV in r²SCAN+rVV10; its class is unchecked against measurements", "r²SCAN+rVV10": -2.05, "rev-vdW-DF2": -1.76, "RPBE-D3": -1.61, "HSE06-D3": -2.1, "ωB97M-V": -2.03}], "agreement": {"margin": 0.05, "all methods": {"on_each_member's_sign": {"agree": 4, "disagree": 0}, "on_each_pair's_order": {"agree": 6, "disagree": 0}}, "rev-vdW-DF2 against r²SCAN+rVV10": {"on_each_member's_sign": {"agree": 4, "disagree": 0}, "on_each_pair's_order": {"agree": 6, "disagree": 0}, "mean_difference": 0.22, "mean_absolute_difference_as_percent_of_the_mean_size": 14.4, "mean_absolute_difference_in_changes_between_members_as_percent_of_their_mean_size": 14.2}, "RPBE-D3 against r²SCAN+rVV10": {"on_each_member's_sign": {"agree": 4, "disagree": 0}, "on_each_pair's_order": {"agree": 6, "disagree": 0}, "mean_difference": 0.227, "mean_absolute_difference_as_percent_of_the_mean_size": 14.9, "mean_absolute_difference_in_changes_between_members_as_percent_of_their_mean_size": 43.7}, "HSE06-D3 against r²SCAN+rVV10": {"on_each_member's_sign": {"agree": 4, "disagree": 0}, "on_each_pair's_order": {"agree": 6, "disagree": 0}, "mean_difference": -0.0625, "mean_absolute_difference_as_percent_of_the_mean_size": 4.4, "mean_absolute_difference_in_changes_between_members_as_percent_of_their_mean_size": 16.6}, "ωB97M-V against r²SCAN+rVV10": {"on_each_member's_sign": {"agree": 4, "disagree": 0}, "on_each_pair's_order": {"agree": 6, "disagree": 0}, "mean_difference": -0.035, "mean_absolute_difference_as_percent_of_the_mean_size": 3.0, "mean_absolute_difference_in_changes_between_members_as_percent_of_their_mean_size": 10.8}}}]}